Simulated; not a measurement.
{"series": "On Ru(0001) with an adatom, one Ru atom takes 3 of an anionic ligand", "what_changes": "the ligand", "about": "These values are gathered from the members' own records, and the series may have further members that aren't given here. A pair of members is compared in the methods that have both. The methods disagree on it if two put it in opposite orders, each by more than any stated margin, and it's otherwise too close to tell if one is within that margin. Signs are counted likewise. A percentage is null where the mean size is within the margin. Agreement between methods doesn't show that they're right.", "quantities": [{"quantity": "the energy to take up the last ligand from its acid, in eV", "methods_and_checks": ["A model of a step in thermal atomic layer etching. Materials and reagents are varied systematically, so this pair needn't be a known or workable etch. Each value is the energy of its equation's right side less the left, so a large positive one is a very unfavourable step. What isn't in square brackets is a gas. Each gas is the one written molecule, though some would condense or form dimers, as those of Al and Ga do strongly. Plane-wave PAW DFT, with no zero-point terms. Learned potentials proposed the structures, r²SCAN+rVV10 converged them, and any other method is a single point on those. RPBE has no dispersion term, so can put a state that dispersion binds, as it does a large adsorbed molecule, far too high. This sort of step hasn't been checked against measurements on surfaces."], "members": [{"member": "HCOO", "note": "[Ru with 2 HCOO] + HCOOH → [Ru with 3 HCOO] + 0.5 H₂. By DFT, the surface with 3 HCOO on its Ru atom is metastable by about 0.6 eV. Its own record lists a doubt.", "r²SCAN+rVV10": -0.73, "rev-vdW-DF2": -0.62, "RPBE": 0.07}, {"member": "acac", "note": "[Ru with 2 acac] + Hacac → [Ru with 3 acac] + 0.5 H₂. A ligand's carbon atoms bond to the terrace. acac is acetylacetonate. Its own record lists a doubt.", "r²SCAN+rVV10": -1.27, "rev-vdW-DF2": -0.85, "RPBE": 1.14}, {"member": "hfac", "note": "[Ru with 2 hfac] + Hhfac → [Ru with 3 hfac] + 0.5 H₂. A ligand's carbon atoms bond to the terrace. The surface has reduced one hfac or more, by their Bader charges. hfac is hexafluoroacetylacetonate. Its own record lists a doubt.", "r²SCAN+rVV10": -1.61, "rev-vdW-DF2": -1.17, "RPBE": 0.42}], "agreement": {"margin": 0.03, "all methods but RPBE": {"on_each_member's_sign": {"agree": 3, "disagree": 0}, "on_each_pair's_order": {"agree": 3, "disagree": 0}}, "all methods": {"on_each_member's_sign": {"agree": 0, "disagree": 3}, "on_each_pair's_order": {"agree": 1, "disagree": 2}}, "rev-vdW-DF2 against r²SCAN+rVV10": {"on_each_member's_sign": {"agree": 3, "disagree": 0}, "on_each_pair's_order": {"agree": 3, "disagree": 0}, "mean_difference": 0.323, "mean_absolute_difference_as_percent_of_the_mean_size": 26.9, "mean_absolute_difference_in_changes_between_members_as_percent_of_their_mean_size": 37.5}, "RPBE against r²SCAN+rVV10": {"on_each_member's_sign": {"agree": 0, "disagree": 3}, "on_each_pair's_order": {"agree": 1, "disagree": 2}, "mean_difference": 1.75, "mean_absolute_difference_as_percent_of_the_mean_size": 145.2, "mean_absolute_difference_in_changes_between_members_as_percent_of_their_mean_size": 183.0}}}, {"quantity": "the energy for the atom to leave with its ligands, in eV", "methods_and_checks": ["A model of a step in thermal atomic layer etching. Materials and reagents are varied systematically, so this pair needn't be a known or workable etch. Each value is the energy of its equation's right side less the left, so a large positive one is a very unfavourable step. What isn't in square brackets is a gas. Each gas is the one written molecule, though some would condense or form dimers, as those of Al and Ga do strongly. Plane-wave PAW DFT, with no zero-point terms. Learned potentials proposed the structures, r²SCAN+rVV10 converged them, and any other method is a single point on those. RPBE has no dispersion term, so can put a state that dispersion binds, as it does a large adsorbed molecule, far too high. This sort of step hasn't been checked against measurements on surfaces."], "members": [{"member": "HCOO", "note": "[Ru with 3 HCOO] → [flat surface] + Ru(HCOO)₃. By DFT, the surface with 3 HCOO on its Ru atom is metastable by about 0.6 eV. Its own record lists a doubt.", "r²SCAN+rVV10": 4.19, "rev-vdW-DF2": 3.96, "RPBE": 2.01}, {"member": "acac", "note": "[Ru with 3 acac] → [flat surface] + Ru(acac)₃. A ligand's carbon atoms bond to the terrace. Its own record lists a doubt.", "r²SCAN+rVV10": 4.42, "rev-vdW-DF2": 3.62, "RPBE": -1.65}, {"member": "hfac", "note": "[Ru with 3 hfac] → [flat surface] + Ru(hfac)₃. A ligand's carbon atoms bond to the terrace. The surface has reduced one hfac or more, by their Bader charges. Its own record lists a doubt.", "r²SCAN+rVV10": 5.69, "rev-vdW-DF2": 4.44, "RPBE": -1.07}], "agreement": {"margin": 0.03, "all methods but RPBE": {"on_each_member's_sign": {"agree": 3, "disagree": 0}, "on_each_pair's_order": {"agree": 2, "disagree": 1}}, "all methods": {"on_each_member's_sign": {"agree": 1, "disagree": 2}, "on_each_pair's_order": {"agree": 1, "disagree": 2}}, "rev-vdW-DF2 against r²SCAN+rVV10": {"on_each_member's_sign": {"agree": 3, "disagree": 0}, "on_each_pair's_order": {"agree": 2, "disagree": 1}, "mean_difference": -0.76, "mean_absolute_difference_as_percent_of_the_mean_size": 15.9, "mean_absolute_difference_in_changes_between_members_as_percent_of_their_mean_size": 68.0}, "RPBE against r²SCAN+rVV10": {"on_each_member's_sign": {"agree": 1, "disagree": 2}, "on_each_pair's_order": {"agree": 1, "disagree": 2}, "mean_difference": -5.0, "mean_absolute_difference_as_percent_of_the_mean_size": 105.0, "mean_absolute_difference_in_changes_between_members_as_percent_of_their_mean_size": 305.3}}}, {"quantity": "the energy of the whole removal from this site, in eV", "methods_and_checks": ["A model of a step in thermal atomic layer etching. Materials and reagents are varied systematically, so this pair needn't be a known or workable etch. Each value is the energy of its equation's right side less the left, so a large positive one is a very unfavourable step. What isn't in square brackets is a gas. Each gas is the one written molecule, though some would condense or form dimers, as those of Al and Ga do strongly. Plane-wave PAW DFT, with no zero-point terms. Learned potentials proposed the structures, r²SCAN+rVV10 converged them, and any other method is a single point on those. RPBE has no dispersion term, so can put a state that dispersion binds, as it does a large adsorbed molecule, far too high. This sort of step hasn't been checked against measurements on surfaces."], "members": [{"member": "HCOO", "note": "[surface] + 3 HCOOH → [flat surface] + Ru(HCOO)₃ + 1.5 H₂. Its own record lists a doubt.", "r²SCAN+rVV10": 0.58, "rev-vdW-DF2": 0.89, "RPBE": 1.07}, {"member": "acac", "note": "[surface] + 3 Hacac → [flat surface] + Ru(acac)₃ + 1.5 H₂. Its own record lists a doubt.", "r²SCAN+rVV10": -0.87, "rev-vdW-DF2": -0.57, "RPBE": 0.03}, {"member": "hfac", "note": "[surface] + 3 Hhfac → [flat surface] + Ru(hfac)₃ + 1.5 H₂. Its own record lists a doubt.", "r²SCAN+rVV10": -1.33, "rev-vdW-DF2": -1.01, "RPBE": -0.31}], "agreement": {"margin": 0.03, "all methods but RPBE": {"on_each_member's_sign": {"agree": 3, "disagree": 0}, "on_each_pair's_order": {"agree": 3, "disagree": 0}}, "all methods": {"on_each_member's_sign": {"agree": 2, "disagree": 0, "too_close_to_tell": 1}, "on_each_pair's_order": {"agree": 3, "disagree": 0}}, "rev-vdW-DF2 against r²SCAN+rVV10": {"on_each_member's_sign": {"agree": 3, "disagree": 0}, "on_each_pair's_order": {"agree": 3, "disagree": 0}, "mean_difference": 0.31, "mean_absolute_difference_as_percent_of_the_mean_size": 33.5, "mean_absolute_difference_in_changes_between_members_as_percent_of_their_mean_size": 1.0}, "RPBE against r²SCAN+rVV10": {"on_each_member's_sign": {"agree": 2, "disagree": 0, "too_close_to_tell": 1}, "on_each_pair's_order": {"agree": 3, "disagree": 0}, "mean_difference": 0.803, "mean_absolute_difference_as_percent_of_the_mean_size": 86.7, "mean_absolute_difference_in_changes_between_members_as_percent_of_their_mean_size": 27.7}}}, {"quantity": "the energy of the whole removal from the bulk crystal, in eV", "methods_and_checks": ["A model of a step in thermal atomic layer etching. Materials and reagents are varied systematically, so this pair needn't be a known or workable etch. Each value is the energy of its equation's right side less the left, so a large positive one is a very unfavourable step. What isn't in square brackets is a gas. Each gas is the one written molecule, though some would condense or form dimers, as those of Al and Ga do strongly. Plane-wave PAW DFT, with no zero-point terms. Learned potentials proposed the structures, r²SCAN+rVV10 converged them, and any other method is a single point on those. RPBE has no dispersion term, so can put a state that dispersion binds, as it does a large adsorbed molecule, far too high. This sort of step hasn't been checked against measurements on surfaces."], "members": [{"member": "HCOO", "note": "[Ru's share of the crystal] + 3 HCOOH → Ru(HCOO)₃ + 1.5 H₂. Its own record lists a doubt.", "r²SCAN+rVV10": 2.31, "rev-vdW-DF2": 2.62, "RPBE": 2.66}, {"member": "acac", "note": "[Ru's share of the crystal] + 3 Hacac → Ru(acac)₃ + 1.5 H₂. Its own record lists a doubt.", "r²SCAN+rVV10": 0.86, "rev-vdW-DF2": 1.16, "RPBE": 1.62}, {"member": "hfac", "note": "[Ru's share of the crystal] + 3 Hhfac → Ru(hfac)₃ + 1.5 H₂. Its own record lists a doubt.", "r²SCAN+rVV10": 0.41, "rev-vdW-DF2": 0.72, "RPBE": 1.28}], "agreement": {"margin": 0.03, "all methods but RPBE": {"on_each_member's_sign": {"agree": 3, "disagree": 0}, "on_each_pair's_order": {"agree": 3, "disagree": 0}}, "all methods": {"on_each_member's_sign": {"agree": 3, "disagree": 0}, "on_each_pair's_order": {"agree": 3, "disagree": 0}}, "rev-vdW-DF2 against r²SCAN+rVV10": {"on_each_member's_sign": {"agree": 3, "disagree": 0}, "on_each_pair's_order": {"agree": 3, "disagree": 0}, "mean_difference": 0.307, "mean_absolute_difference_as_percent_of_the_mean_size": 25.7, "mean_absolute_difference_in_changes_between_members_as_percent_of_their_mean_size": 0.5}, "RPBE against r²SCAN+rVV10": {"on_each_member's_sign": {"agree": 3, "disagree": 0}, "on_each_pair's_order": {"agree": 3, "disagree": 0}, "mean_difference": 0.66, "mean_absolute_difference_as_percent_of_the_mean_size": 55.3, "mean_absolute_difference_in_changes_between_members_as_percent_of_their_mean_size": 27.4}}}]}